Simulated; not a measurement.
{"formula": "LaAl2C2", "space_group": "P-3m1", "property": "orbital make-up of the electronic states", "method": {"name": "r²SCAN, with Löwdin's projections of the states", "program": "our DFT code", "known_error": "In our tests on 61 crystals, our DFT code and VASP agreed within 0.05 eV on a centre and 1 point on a share nine times in ten, but another choice of orbitals often changes a share by 10 to 60% of itself, and typically moves a centre by 0.1 eV, or by 0.3 for an early metal's d and 0.7 for a metal's p."}, "notes": ["Our DFT code projects the states on free atoms' orbitals, made orthogonal by Löwdin's method, and our own script averages over energy, so counts and shares are approximate.", "A shell's centre is the mean energy of the middle 80% of its filled states, over all its element's atoms, and its marks are the means around their 10% and 90% points. Its count includes its share of the bonds, so a formally empty shell has one too.", "Energies are from the Fermi level, and states are counted down to −12 eV, or −17 for La 5d, Al 3p and C 2p. A shell may have gaps between its marks, so its centre is a mean and needn't be a level. Weight in a distant band can pull a mark far out, and the centre too.", "Densities of states are of both spins, and are converged to about 5%, except beside narrow peaks and in dips. Those at the Fermi level are averaged over about 0.1 eV, so beside a steep edge they take in its tail.", "The rest of the states lies in shells that aren't named, such as most elements' outer s, or in no orbital, as between the atoms. Most metals' empty p shells aren't projected on, so their neighbours' counts and shares take in part of that weight.", "The d shell of La is wide enough to take in part of the neighbours' states, so its weight in the filled states and at the Fermi level can be too high.", "The f shell of La is empty in the free atom, so its count is mixed in from other states, and its weight in the filled states and at the Fermi level depends much on the projection."], "values": {"filled_shells": {"La 5d": {"electrons_per_atom": 2.1, "centre_eV": null, "lower_mark_eV": null, "upper_mark_eV": -0.4}, "La 4f": {"electrons_per_atom": 0.2, "centre_eV": -2.25, "lower_mark_eV": -5.6, "upper_mark_eV": -0.3}, "Al 3p": {"electrons_per_atom": 1.5, "centre_eV": null, "lower_mark_eV": null, "upper_mark_eV": -2.2}, "C 2p": {"electrons_per_atom": 3.7, "centre_eV": -3.32, "lower_mark_eV": -5.9, "upper_mark_eV": -1.6}}, "states_at_the_fermi_level_per_eV_per_atom": 0.22, "mean_states_per_eV_per_atom_in_ranges_from_the_fermi_level": {"−1.5 to 0 eV": 0.19, "−0.3 to 0 eV": 0.2, "0 to 0.3 eV": 0.3, "0 to 1.5 eV": 0.25}, "shares_at_the_fermi_level_percent": {"La 5d": 61, "C 2p": 19, "La 4f": 8, "Al 3p": 5, "the rest": 7}, "states_at_the_fermi_level_per_eV_per_atom_of_its_element": {"La 5d": 0.67, "La 4f": 0.094, "Al 3p": 0.029, "C 2p": 0.1}}, "structure": {"cell": {"a": 3.5, "c": 6.601}, "sites": [["La", "1a", 0, 0, 0], ["Al", "2d", "1/3", "2/3", 0.3714], ["C", "2d", "1/3", "2/3", 0.6953]], "relaxed_in": "r²SCAN", "starting_structure": "a guess, made by putting other elements into a known structure and scaling its cell"}, "ground_state": {"method": "r²SCAN", "program": "our DFT code", "energy_above_hull_meV_per_atom": 0, "magnetic_order": "none"}, "notes_on_the_results": {"notes": ["Part of La 5d lies far down, among the s bands, which pull its lower mark down to −9.0 eV, and can pull its centre too, which comes out at −2.88 eV, so neither is given as a value.", "Part of Al 3p lies far down, among the s bands, which pull its lower mark down to −12.4 eV, and can pull its centre too, which comes out at −6.37 eV, so neither is given as a value.", "Within 1.5 eV of the Fermi level the density of states, per eV and atom and averaged over about 0.1 eV, is highest (0.47) at the lower end of that range. Within 1.5 eV of the Fermi level it is lowest (0.11) at −1.15 eV."]}, "run_times": {"this_property": ["Our DFT code, r²SCAN single point with density of states (5 atoms, 864 k-points, 4,840-point k-mesh for the density of states): 21 s on 4 vCPUs (AMD EPYC)."]}}